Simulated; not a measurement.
{"formula": "Cs4PoO5", "space_group": "I4", "property": "band gap", "method": {"name": "HSE06, without phonons or spin–orbit coupling, but for the values that name the coupling", "program": "dft", "known_error": "In our tests on 150 semiconductors to which it gave 1 to 4 eV, HSE06 missed the measured gap by 0.3 eV on average, and was up to about 1 eV too narrow in ionic ones."}, "notes": ["The change that spin–orbit coupling makes to the gap is from HSE06 made self-consistent with it.", "Coordinates of k are in the reciprocal axes of the conventional cell.", "The remaining notes are on the crystal's structure and ground state.", "Nearly all the compounds of Po from which the hull is built are copies of like elements' compounds, so a missing competing phase is likelier than usual."], "values": {"band_gap_eV": 2.74, "gap_type": "direct", "valence_top_at": "Γ", "conduction_bottom_at": "Γ", "least_direct_gap_eV": 2.74, "band_gap_with_spin_orbit_eV": 2.77, "least_direct_gap_with_spin_orbit_eV": 2.77}, "structure": {"cell": {"a": 8.956, "c": 6.158}, "sites": [["Cs", "8c", 0.0945, 0.3004, 0], ["Po", "2a", 0, 0, 0.4679], ["O", "2a", 0, 0, 0.1473], ["O", "8c", 0.0746, 0.211, 0.5268]], "relaxed_in": "r²SCAN", "starting_structure": "a guess, made by putting other elements into another crystal's structure, with its cell estimated from like compounds, by learned potentials and a fit to DFT's volumes"}, "ground_state": {"method": "r²SCAN", "program": "dft", "energy_above_hull_meV_per_atom": 0, "band_gap_eV": 1.64, "band_gap_with_spin_orbit_eV": 1.67, "magnetic_order": "none"}, "notes_on_the_results": {"notes": ["The valence bands are as high at a point near k = (0.33, 0, 0), to within 0.01 eV."]}, "run_times": {"this_property": ["HSE06 single point with band energies, 2 runs (10 atoms): 12 s (3×3×3 k-mesh, bands at 1 k-point) and 43 s (45 k-points, bands at 5 k-points) on 16 vCPUs (Intel Xeon).", "HSE06+SOC single point with band energies (10 atoms, 3×3×3 k-mesh, bands at 1 k-point): 2.9 min on 16 vCPUs (Intel Xeon).", "Together these used 61 vCPU-minutes."]}}